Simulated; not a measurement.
{"material": "P4₂/mnm ZnF₂(110) on I4₁/amd ZrSiO₄(100)", "family": "junctions of semiconductors and insulators", "design": {"substrate": "ZrSiO4", "film": "ZnF2", "fit": 1}, "method": "One abrupt interface between two stoichiometric slabs in vacuum, at 0 K, with the film strained to the substrate. Indices are on the axes of each space group's standard setting. Each crystal was relaxed beforehand in r²SCAN+rVV10 in VASP. The learned potential PET-MAD ranked its faces and endings, and with D3 chose the arrangement, and but for magnetic metals and some other magnets set the film's thinning and inner displacements and each slab's far face, which DFT holds as they are. r²SCAN+rVV10 in our DFT code (PAW, 480 eV, dipole correction) relaxed up to 6 Å on each side of the interface, and the same atoms of each slab alone, for up to three pairs of endings. The values are those of the pair with the highest work of separation less the cost of its two cuts, which is the potential's less what the bare slabs gain in DFT. Band edges are those of the unstrained bulk crystals in HSE06, plus any spin–orbit shift from r²SCAN in VASP, lined up by the atoms' potentials in each slab's middle, and followed to the interface along any field there.", "check_against_measurements": {"summary": "The valence offsets were compared with published measurements on 103 pairs, whatever face was measured, and the conduction offsets on 40, many of them derived from measured gaps. They were 0.91 and 0.93 eV off (root mean square). Half of the valence offsets were within 0.38 eV, but 19 missed by over 1 eV, and the worst by 3.9 eV. Sorted afterwards, those with a face that is said to be made neutral by a partly filled plane, or with a warning of a field, did no better than predicting no change, and those with a gap of over 6 eV were about 1.2 eV off. The work and the dipole are unchecked. About a fifth of the library was added after this comparison: most of its magnets, ordered alloys and semimetals, every crystal of over 24 atoms, and those with Pr, Nd or a noble gas.", "properties": {"valence offset": {"bar": "missed, with a mean error in a change of 0.92 eV, against a bar of 0.35 and 1.76 for predicting no change", "least_change_taken_as_resolved": "0.95 eV"}, "conduction offset": {"bar": "missed, with a mean error in a change of 0.70 eV, against a bar of 0.35 and 1.42 for predicting no change", "least_change_taken_as_resolved": "0.95 eV"}}}, "warnings": ["Nothing tests how far the two crystals would react in time, or whether this interface could be grown. Other faces, endings or oxygen contents can give very different values."], "substrate": {"formula": "ZrSiO4", "space_group": "I4_1/amd", "lattice_lengths_A": [6.605, 6.605, 5.99], "face": "(100)", "cells_in_the_ending": 1, "outer_planes_before_relaxing": "O₂, Zr₂Si₂O₄ at 1.2 Å, O₂ at 2.4 Å", "on_the_relaxed_bare_face": "each element's outermost atom lies at a depth of 0.0 Å for O, 1.1 Å for Si and 1.2 Å for Zr", "hse06_gap_eV": 6.49, "r2scan_rvv10_gap_without_spin_orbit_coupling_eV": 5.27, "spin_orbit_coupling_included": true, "bare_ionisation_energy_eV": 9.0, "bare_electron_affinity_eV": 2.51}, "film": {"formula": "ZnF2", "space_group": "P4_2/mnm", "lattice_lengths_A": [4.683, 4.683, 3.132], "face": "(110)", "cells_in_the_ending": 1, "outer_planes_before_relaxing": "F, Zn₂F₂ at 1.3 Å, F at 2.6 Å", "on_the_relaxed_bare_face": "each element's outermost atom lies at a depth of 0.0 Å for F and 1.2 Å for Zn", "note": "The lattice lengths are the unstrained crystal's, and the bare levels the strained film's.", "hse06_gap_eV": 6.15, "r2scan_rvv10_gap_without_spin_orbit_coupling_eV": 4.2, "spin_orbit_coupling_included": true, "bare_ionisation_energy_eV": 10.7, "bare_electron_affinity_eV": 4.54}, "fit": "2 cells of ZnF₂(110) on 1 of ZrSiO₄(100), with [001] along [001], in 39.6 Å² and 144 atoms; the film is strained by −0.3% and −4.4% in the plane and +2.3% along its normal", "values": {"valence_offset_eV": -0.44, "conduction_offset_eV": -0.77, "work_of_separation_J_per_m2": 0.83, "shortest_distance_across_A": 2.09, "interface_dipole_eV": 1.26, "alignment": "staggered (type II), with the lower conduction edge in ZnF₂ and the higher valence edge in ZrSiO₄"}, "standard_errors": {}, "definitions": {"valence_offset_eV": "The film's valence edge less the substrate's.", "conduction_offset_eV": "The film's conduction edge less the substrate's.", "work_of_separation_J_per_m2": "The energy to part the interface into two relaxed slabs, with the film still strained.", "shortest_distance_across_A": "The shortest distance between an atom of the substrate and one of the film.", "interface_dipole_eV": "How far joining raises the film's levels against the substrate's, from where a common vacuum level puts them."}, "search": ["the learned potential PET-MAD, with D3's dispersion, relaxed 32 placings, and has a work of separation of 0.82 J/m² for this one", "ZrSiO₄ ends, before relaxing and in one cell of its face, in O₂, Zr₂Si₂O₄ at 1.2 Å, O₂ at 2.4 Å", "ZnF₂ ends, before relaxing and in one cell of its face, in F, Zn₂F₂ at 1.3 Å, F at 2.6 Å"], "other_endings": [], "bonding": "shortest distance across 2.09 Å (Zn–O, the film's atom first); contacts within 1.17 times their covalent radii and 0.7 Å of both atoms' shortest: Zn–O 5.1 per nm² at 2.09 Å, F–Zr 2.5 per nm² at 2.12 Å", "structure": {"cell_A": [[5.99, 0.0, 0.0], [0.0, 6.605, 0.0], [0.0, 0.0, 53.76]], "symbols": "O O Zr Zr Si Si O O O O O O O O Zr Zr Si Si O O O O O O O O Zr Zr Si Si O O O O O O O O Zr Zr Si Si O O O O O O O O Zr Zr Si Si O O O O O O O O Zr Zr Si Si O O O O O O F Zn Zn F F F F Zn Zn F F F F Zn Zn F F F F Zn Zn F F F F Zn Zn F F F F Zn Zn F F F F Zn Zn F F F F Zn Zn F F F F Zn Zn F F F F Zn Zn F F F F Zn Zn F F F F Zn Zn F F F", "substrate_atoms": 72, "positions_from_the_learned_potential_A": [[4.75, 3.3, 7.13], [5.73, 6.6, 7.13], [1.43, 6.6, 8.35], [3.07, 3.3, 8.35], [5.96, 3.3, 8.19], [4.52, 6.6, 8.19], [1.11, 2.11, 8.17], [3.39, 1.19, 8.17], [1.11, 4.49, 8.17], [3.39, 5.41, 8.17], [5.5, 6.6, 9.54], [4.98, 3.3, 9.54], [1.9, 6.6, 10.39], [2.59, 3.3, 10.39], [4.51, 3.3, 11.6], [5.97, 6.61, 11.6], [2.99, 6.6, 11.6], [1.51, 3.3, 11.6], [4.06, 5.38, 11.61], [0.44, 4.52, 11.61], [4.06, 1.22, 11.61], [0.44, 2.08, 11.61], [2.57, 3.3, 12.82], [1.92, 0.0, 12.82], [4.92, 3.3, 13.69], [5.57, 0.0, 13.69], [1.5, 0.0, 14.91], [2.99, 3.3, 14.91], [0.0, 3.3, 14.91], [4.49, 0.0, 14.91], [1.07, 2.08, 14.91], [3.42, 1.22, 14.91], [1.07, 4.52, 14.91], [3.42, 5.39, 14.91], [5.57, 0.0, 16.12], [4.92, 3.3, 16.12], [1.92, 0.0, 16.99], [2.57, 3.3, 16.99], [4.49, 3.3, 18.21], [0.0, 0.0, 18.21], [2.99, 0.0, 18.21], [1.5, 3.3, 18.21], [4.07, 5.39, 18.21], [0.42, 4.52, 18.21], [4.07, 1.22, 18.21], [0.42, 2.08, 18.21], [2.57, 3.3, 19.43], [1.92, 0.0, 19.43], [4.92, 3.3, 20.29], [5.57, 0.0, 20.29], [1.51, 0.0, 21.51], [2.98, 3.31, 21.51], [0.01, 3.3, 21.5], [4.51, 0.0, 21.52], [1.07, 2.09, 21.51], [3.44, 1.22, 21.51], [1.07, 4.52, 21.5], [3.43, 5.38, 21.51], [5.59, 6.6, 22.73], [4.92, 3.31, 22.72], [1.96, 6.6, 23.56], [2.54, 3.32, 23.61], [4.5, 3.29, 24.73], [0.06, 6.59, 24.84], [3.02, 6.59, 24.82], [1.57, 3.3, 24.94], [4.13, 5.4, 24.82], [0.41, 4.47, 24.97], [4.09, 1.22, 24.78], [0.45, 2.1, 24.95], [2.77, 3.34, 26.03], [1.87, 6.49, 25.93], [3.0, 3.56, 46.63], [3.0, 0.24, 45.18], [4.5, 3.53, 45.44], [4.5, 1.47, 45.45], [4.5, 5.59, 45.38], [3.0, 3.52, 43.97], [3.0, 0.26, 43.21], [3.0, 3.54, 41.95], [4.5, 0.24, 41.85], [4.49, 4.86, 41.91], [4.5, 2.23, 41.88], [3.0, 0.24, 40.55], [3.0, 3.55, 39.86], [3.0, 0.24, 38.51], [4.5, 3.55, 38.51], [4.5, 1.55, 38.51], [4.5, 5.54, 38.51], [3.0, 3.54, 37.16], [3.0, 0.24, 36.47], [3.0, 3.55, 35.12], [4.5, 0.24, 35.12], [4.5, 4.86, 35.12], [4.5, 2.23, 35.12], [3.0, 0.24, 33.77], [3.0, 3.55, 33.09], [2.98, 0.28, 31.73], [4.45, 3.55, 31.72], [4.53, 1.55, 31.61], [4.47, 5.56, 31.74], [2.95, 3.57, 30.34], [2.89, 0.09, 29.71], [2.99, 3.22, 28.11], [4.51, 0.27, 28.61], [4.4, 4.79, 28.02], [4.69, 2.37, 28.8], [3.27, 1.13, 27.42], [0.01, 3.56, 46.63], [0.01, 0.24, 45.18], [1.51, 3.53, 45.44], [1.51, 1.47, 45.45], [1.51, 5.59, 45.38], [0.01, 3.52, 43.97], [0.01, 0.26, 43.21], [0.0, 3.54, 41.95], [1.5, 0.24, 41.85], [1.5, 4.86, 41.91], [1.5, 2.23, 41.88], [0.01, 0.24, 40.55], [0.01, 3.55, 39.86], [0.01, 0.24, 38.51], [1.5, 3.55, 38.51], [1.5, 1.55, 38.51], [1.5, 5.54, 38.51], [0.01, 3.54, 37.16], [0.01, 0.24, 36.47], [0.01, 3.55, 35.12], [1.5, 0.24, 35.12], [1.5, 4.86, 35.12], [1.5, 2.23, 35.12], [0.01, 0.24, 33.77], [0.01, 3.55, 33.09], [0.02, 0.2, 31.71], [1.53, 3.57, 31.77], [1.46, 1.58, 31.67], [1.53, 5.56, 31.88], [0.03, 3.82, 30.52], [0.15, 0.0, 29.6], [0.01, 3.79, 28.6], [1.58, 0.23, 27.98], [1.57, 4.81, 28.12], [1.24, 2.25, 28.3], [5.67, 0.18, 26.91]], "relaxed_positions_A": [[4.75, 3.3, 7.13], [5.73, 6.6, 7.13], [1.43, 6.6, 8.35], [3.07, 3.3, 8.35], [5.96, 3.3, 8.19], [4.52, 6.6, 8.19], [1.11, 2.11, 8.17], [3.39, 1.19, 8.17], [1.11, 4.49, 8.17], [3.39, 5.41, 8.17], [5.5, 6.6, 9.54], [4.98, 3.3, 9.54], [1.9, 6.6, 10.39], [2.59, 3.3, 10.39], [4.51, 3.3, 11.6], [5.97, 6.61, 11.6], [2.99, 6.6, 11.6], [1.51, 3.3, 11.6], [4.06, 5.38, 11.61], [0.44, 4.52, 11.61], [4.06, 1.22, 11.61], [0.44, 2.08, 11.61], [2.57, 3.3, 12.82], [1.92, 0.0, 12.82], [4.92, 3.3, 13.69], [5.57, 0.0, 13.69], [1.5, 0.0, 14.91], [2.99, 3.3, 14.91], [0.0, 3.3, 14.91], [4.49, 0.0, 14.91], [1.07, 2.08, 14.91], [3.42, 1.22, 14.91], [1.07, 4.52, 14.91], [3.42, 5.39, 14.91], [5.57, 0.0, 16.12], [4.92, 3.3, 16.12], [1.92, 0.0, 16.99], [2.57, 3.3, 16.99], [4.49, 3.3, 18.21], [0.0, 0.0, 18.21], [2.99, 0.0, 18.21], [1.5, 3.3, 18.21], [4.07, 5.39, 18.21], [0.42, 4.52, 18.21], [4.07, 1.22, 18.21], [0.42, 2.08, 18.21], [2.57, 3.3, 19.43], [1.92, 0.0, 19.43], [4.92, 3.3, 20.29], [5.57, 0.0, 20.29], [1.51, 0.0, 21.52], [2.98, 3.3, 21.51], [0.0, 3.3, 21.5], [4.5, 0.0, 21.52], [1.07, 2.09, 21.51], [3.43, 1.23, 21.52], [1.07, 4.52, 21.51], [3.43, 5.38, 21.51], [5.6, 6.6, 22.73], [4.92, 3.31, 22.72], [1.96, 6.6, 23.56], [2.54, 3.32, 23.62], [4.51, 3.29, 24.74], [0.06, 6.59, 24.83], [3.02, 6.59, 24.83], [1.57, 3.31, 24.94], [4.14, 5.4, 24.82], [0.41, 4.47, 24.98], [4.1, 1.22, 24.78], [0.45, 2.1, 24.96], [2.78, 3.34, 26.04], [1.87, 6.48, 25.94], [3.0, 3.55, 46.63], [3.0, 0.23, 45.17], [4.5, 3.53, 45.43], [4.5, 1.47, 45.45], [4.5, 5.59, 45.38], [3.0, 3.51, 43.97], [3.0, 0.25, 43.2], [2.99, 3.54, 41.95], [4.49, 0.24, 41.85], [4.49, 4.86, 41.9], [4.49, 2.22, 41.88], [3.0, 0.23, 40.54], [3.0, 3.54, 39.86], [3.0, 0.24, 38.5], [4.49, 3.54, 38.5], [4.49, 1.55, 38.51], [4.49, 5.53, 38.5], [3.0, 3.54, 37.15], [3.0, 0.24, 36.47], [3.0, 3.54, 35.12], [4.49, 0.24, 35.12], [4.49, 4.85, 35.12], [4.49, 2.23, 35.11], [3.0, 0.23, 33.76], [3.0, 3.54, 33.08], [2.98, 0.27, 31.72], [4.45, 3.55, 31.71], [4.52, 1.55, 31.61], [4.47, 5.56, 31.75], [2.94, 3.57, 30.33], [2.9, 0.08, 29.71], [2.98, 3.23, 28.12], [4.52, 0.27, 28.6], [4.41, 4.78, 28.01], [4.68, 2.37, 28.82], [3.27, 1.12, 27.42], [0.0, 3.55, 46.63], [0.01, 0.23, 45.17], [1.5, 3.53, 45.43], [1.5, 1.47, 45.45], [1.5, 5.59, 45.38], [0.0, 3.51, 43.97], [0.0, 0.25, 43.2], [-0.0, 3.54, 41.95], [1.5, 0.24, 41.85], [1.5, 4.86, 41.9], [1.5, 2.22, 41.88], [0.0, 0.23, 40.54], [0.0, 3.54, 39.86], [0.0, 0.24, 38.5], [1.5, 3.54, 38.5], [1.5, 1.55, 38.51], [1.5, 5.53, 38.5], [0.0, 3.54, 37.15], [0.0, 0.24, 36.47], [0.0, 3.54, 35.12], [1.5, 0.24, 35.12], [1.5, 4.85, 35.12], [1.5, 2.23, 35.11], [0.0, 0.23, 33.76], [0.0, 3.54, 33.08], [0.02, 0.2, 31.71], [1.53, 3.57, 31.77], [1.47, 1.57, 31.67], [1.52, 5.55, 31.88], [0.02, 3.82, 30.52], [0.14, -0.0, 29.61], [0.01, 3.78, 28.61], [1.58, 0.22, 27.98], [1.56, 4.81, 28.13], [1.24, 2.24, 28.29], [5.67, 0.18, 26.91]], "largest_force_eV_per_A": 0.019}, "run_times": ["structure search with the learned potential PET-MAD and D3 (144 atoms): 372 s on 16 vCPUs (AMD EPYC).", "r²SCAN+rVV10 potentials and edges of a bulk crystal in our DFT code, 2 runs (6 to 12 atoms): 5 s each on 16 vCPUs (AMD EPYC).", "HSE06 band edges of a bulk crystal in our DFT code, 2 runs (6 to 12 atoms): 7 to 9 s each on 16 vCPUs (AMD EPYC).", "r²SCAN+rVV10 relaxation of a slab in our DFT code, 3 runs (72 to 144 atoms): 32 to 235 s each on 16 vCPUs (AMD EPYC).", "r²SCAN+rVV10 single point of a slab in our DFT code, 3 runs (72 to 144 atoms): 28 to 281 s each on 16 vCPUs (AMD EPYC)."]}